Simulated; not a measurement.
{"material": "Pnma CoB(110) on Fm-3m CrN(100)", "family": "metals on semiconductors and insulators", "design": {"substrate": "CrN", "film": "CoB", "fit": 1}, "method": "Our DFT code. r²SCAN+rVV10 with PAW at 480 eV and a dipole correction, on two stoichiometric slabs that meet at one interface, in vacuum. A metal's slab is about 12 Å thick, and another's about 18 to 22 Å, or less in the densest crystals. The learned potential PET-MAD, with D3, thins the strained film, relaxes each slab's far face, and searches the placings of a few stored endings. It moves a magnetic metal, and some other magnets, only as a whole, and those thin as a usual metal does. For up to three pairs of endings, DFT then relaxes up to 6 Å on each side of the interface, with the rest of the film rigid, and the same atoms of each slab alone. The values are those of the pair with the highest work of separation less the cost of its two cuts, which is the potential's less what the bare slabs gain in DFT. Band edges are the unstrained bulk crystals' in HSE06, plus spin–orbit shifts from r²SCAN in VASP where an element is as heavy as Cu (in a magnet, only with Se, Br, Te or I). They are lined up by the atoms' potentials in each slab's middle, and followed to the interface along any field there. Where a metal's carriers enter r²SCAN's own bands, they are read just behind the relaxed atoms. The crystals were relaxed once beforehand in VASP's r²SCAN+rVV10, and PET-MAD ranked their faces.", "check_against_measurements": {"summary": "The barriers were compared with published measurements on 249 pairs, whatever face was measured and with a pair's two barriers related by its measured gap, and were 0.45 eV off for electrons and 0.53 for holes (root mean square), with the largest misses on wide gaps. Their differences between two substrates under one metal beat predicting none, though for electrons only narrowly without the gaps of over 5 eV, but those between two metals on one substrate didn't: they were 0.44 eV off against 0.38, though 70% of those measured at 0.2 eV or more had the right sign. The works were compared with those of 62 pairs, mostly from liquid drops on ceramics or glass and then raised by 28% (the median by which the solid metals' calculated surface energies exceed their liquids' measured surface tensions), and were 0.76 J/m² too high on average, most of all on nitrides, SiC and diamond, and their differences were worse than predicting none (1.04 against 0.54 J/m²). The dipole is unchecked. Where two metals' barriers were calculated to differ by 0.65 eV or more, the measured difference was typically a third of that, so a ranking of metals is the calculation's, and may not hold in real contacts. The 25 electron barriers that were calculated at 0.6 eV or less, with 1.5 eV or more for holes, were 0.5 eV too low on average. About a fifth of the library was added after this comparison: most of its magnets, ordered alloys and semimetals, every crystal of over 24 atoms, and those with Pr, Nd or a noble gas. Eleven electron barriers with those metals, seven of them Cr's, were then 0.77 eV off, or 0.43 without Cr on BN, which was 2.2 eV too low. Three more were stopped unfinished.", "properties": {"electron barrier": {"bar": "missed, with an error in a change of substrate of 0.63 eV, against a bar of 0.40 and 1.31 for predicting no change", "least_change_taken_as_resolved": "0.65 eV"}, "hole barrier": {"bar": "missed, with an error in a change of substrate of 0.80 eV, against a bar of 0.40 and 1.71 for predicting no change", "least_change_taken_as_resolved": "0.8 eV"}}, "failed": {"a barrier's change between two metals on one substrate": "an error of 0.44 eV, against a bar of 0.40 and 0.38 for predicting no change", "work of separation": "an error in a change of 1.04 J/m², against a bar of 0.45 and 0.54 for predicting no change"}}, "known_limit": "Against measurements of liquid metals on crystals with a gap, this method's works of separation did worse than predicting no change. They are those of ideal, clean faces, and can be many times the measured ones, above all on diamond, SiC and nitrides. Our DFT code often warns that a k-mesh, which is shifted off Γ, lacks the crystal's symmetry. For 107 bulk crystals with that warning, the HSE06 gaps were within 0.1 eV of VASP's. Its effect on the slabs is untested.", "no_result": "The electrons did not reach self-consistency.", "run_times": ["structure search with the learned potential PET-MAD and D3 (272 atoms): 378 s on 16 vCPUs (AMD EPYC).", "r²SCAN+rVV10 potentials and edges of a bulk crystal in our DFT code (4 atoms): 5 s on 16 vCPUs (AMD EPYC).", "HSE06 band edges of a bulk crystal in our DFT code (4 atoms): 26 s on 16 vCPUs (Intel Xeon).", "r²SCAN+rVV10 relaxation of a slab in our DFT code (272 atoms): 21,168 s on 60 vCPUs (Intel Xeon).", "a step, with no result: 28,462 s on 60 vCPUs (Intel Xeon).", "r²SCAN+rVV10 relaxation of a slab in our DFT code, 3 runs (96 to 176 atoms): 128 to 542 s each on 16 vCPUs (Intel Xeon).", "r²SCAN+rVV10 single point of a slab in our DFT code, 2 runs (176 to 272 atoms): 106 to 1,956 s each on 60 vCPUs (AMD EPYC).", "r²SCAN+rVV10 single point of a slab in our DFT code, 2 runs (96 atoms): 57 to 84 s each on 16 vCPUs (Intel Xeon).", "r²SCAN+rVV10 relaxation of a slab in our DFT code, 2 runs (272 atoms): 3,686 to 4,250 s each on 60 vCPUs (AMD EPYC, Intel Xeon)."]}